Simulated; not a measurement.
{"series": "Wet etching by HF₂⁻, with 3 further water molecules: Si(OH)₂ in a ring of CH₂ and SiH₂", "what_changes": "the ring's size", "about": "These values are gathered from the members' own records, and the series may have further members that aren't given here. A pair of members is compared in the methods that have both. The methods disagree on it if two put it in opposite orders, each by more than any stated margin, and it's otherwise too close to tell if one is within that margin. Signs are counted likewise. A percentage is null where the mean size is within the margin. Agreement between methods doesn't show that they're right.", "quantities": [{"quantity": "the free-energy barrier at 25 °C, in kJ/mol, as the largest rise from the separate reactants, their complex or an intermediate", "methods_and_checks": ["Each cluster is a free molecule, whose name gives the bond that breaks after a dash, or as atoms 1 and 2 of its SMILES, and one step's rate isn't a film's etch rate. The functionals' values are def2-TZVPD single points by PySCF 2.15.1, in SMD water unless another continuum is named, on B3LYP-D4's structures, which a learned potential proposed, and with B3LYP-D4's vibrations. Any CCSD(T) is Psi4 1.11's DLPNO, with MP2's correction to the basis limit and ωB97M-V's solvation. The separate reactants are the cluster alone, and the etchant with its waters, each at 1 mol/L but for water, which is pure. Every method's barrier is along the path whose top is the lowest found by ωB97M-V, though it may start from a minimum beside that path, and every method's highest free energy is on that same path, which needn't be the lowest by the other methods. These calculations missed their check against measurements. ωB97M-V's barriers are 13 kJ/mol (17%) off on average for molecules in water, and order 49 of 53 clearly different pairs rightly, but its differences are about as far off as the measured ones are large. Against films' etch rates it's 27 kJ/mol (30%) off for Si, Ge and their compounds, and 44 (54%) too low for metals' oxides. It orders only 24 of 35 clear pairs of films rightly, and wrongly makes nitride faster than silica in dilute HF, and Ge slower than Si in H₂O₂."], "members": [{"member": "Si(OH)₂–CH₂ in the ring Si(OH)₂CH₂(SiH₂CH₂)", "note": "Associative.", "ωB97M-V": 85.6, "PBE0-D3(BJ)": 86.7, "r²SCAN-D4": 75.6, "LC-ωPBE-D3(BJ)": 99.9, "ωB97M-V in C-PCM": 80.6}, {"member": "Si(OH)₂–CH₂ in the ring Si(OH)₂CH₂(SiH₂CH₂)₂", "note": "Associative.", "ωB97M-V": 162.8, "PBE0-D3(BJ)": 160.3, "r²SCAN-D4": 146.9, "LC-ωPBE-D3(BJ)": 183.6, "ωB97M-V in C-PCM": 154.6}], "agreement": {"margin": 4.0, "all methods": {"on_each_member's_sign": {"agree": 2, "disagree": 0}, "on_each_pair's_order": {"agree": 1, "disagree": 0}}, "PBE0-D3(BJ) against ωB97M-V": {"on_each_member's_sign": {"agree": 2, "disagree": 0}, "on_each_pair's_order": {"agree": 1, "disagree": 0}, "mean_difference": -0.7, "mean_absolute_difference_as_percent_of_the_mean_size": 1.4, "mean_absolute_difference_in_changes_between_members_as_percent_of_their_mean_size": 4.7}, "r²SCAN-D4 against ωB97M-V": {"on_each_member's_sign": {"agree": 2, "disagree": 0}, "on_each_pair's_order": {"agree": 1, "disagree": 0}, "mean_difference": -13.0, "mean_absolute_difference_as_percent_of_the_mean_size": 10.4, "mean_absolute_difference_in_changes_between_members_as_percent_of_their_mean_size": 7.6}, "LC-ωPBE-D3(BJ) against ωB97M-V": {"on_each_member's_sign": {"agree": 2, "disagree": 0}, "on_each_pair's_order": {"agree": 1, "disagree": 0}, "mean_difference": 17.5, "mean_absolute_difference_as_percent_of_the_mean_size": 14.1, "mean_absolute_difference_in_changes_between_members_as_percent_of_their_mean_size": 8.4}, "ωB97M-V in C-PCM against ωB97M-V": {"on_each_member's_sign": {"agree": 2, "disagree": 0}, "on_each_pair's_order": {"agree": 1, "disagree": 0}, "mean_difference": -6.6, "mean_absolute_difference_as_percent_of_the_mean_size": 5.3, "mean_absolute_difference_in_changes_between_members_as_percent_of_their_mean_size": 4.1}}}, {"quantity": "the path's highest free energy above the separate reactants at 25 °C, in kJ/mol", "methods_and_checks": ["Each cluster is a free molecule, whose name gives the bond that breaks after a dash, or as atoms 1 and 2 of its SMILES, and one step's rate isn't a film's etch rate. The functionals' values are def2-TZVPD single points by PySCF 2.15.1, in SMD water unless another continuum is named, on B3LYP-D4's structures, which a learned potential proposed, and with B3LYP-D4's vibrations. Any CCSD(T) is Psi4 1.11's DLPNO, with MP2's correction to the basis limit and ωB97M-V's solvation. The separate reactants are the cluster alone, and the etchant with its waters, each at 1 mol/L but for water, which is pure. Every method's barrier is along the path whose top is the lowest found by ωB97M-V, though it may start from a minimum beside that path, and every method's highest free energy is on that same path, which needn't be the lowest by the other methods. These calculations missed their check against measurements. ωB97M-V's barriers are 13 kJ/mol (17%) off on average for molecules in water, and order 49 of 53 clearly different pairs rightly, but its differences are about as far off as the measured ones are large. Against films' etch rates it's 27 kJ/mol (30%) off for Si, Ge and their compounds, and 44 (54%) too low for metals' oxides. It orders only 24 of 35 clear pairs of films rightly, and wrongly makes nitride faster than silica in dilute HF, and Ge slower than Si in H₂O₂."], "members": [{"member": "Si(OH)₂–CH₂ in the ring Si(OH)₂CH₂(SiH₂CH₂)", "ωB97M-V": 85.6, "PBE0-D3(BJ)": 86.7, "r²SCAN-D4": 75.6, "LC-ωPBE-D3(BJ)": 99.9, "ωB97M-V in C-PCM": 80.6}, {"member": "Si(OH)₂–CH₂ in the ring Si(OH)₂CH₂(SiH₂CH₂)₂", "ωB97M-V": 162.8, "PBE0-D3(BJ)": 160.3, "r²SCAN-D4": 146.9, "LC-ωPBE-D3(BJ)": 183.6, "ωB97M-V in C-PCM": 154.6}], "agreement": {"margin": 4.0, "all methods": {"on_each_member's_sign": {"agree": 2, "disagree": 0}, "on_each_pair's_order": {"agree": 1, "disagree": 0}}, "PBE0-D3(BJ) against ωB97M-V": {"on_each_member's_sign": {"agree": 2, "disagree": 0}, "on_each_pair's_order": {"agree": 1, "disagree": 0}, "mean_difference": -0.7, "mean_absolute_difference_as_percent_of_the_mean_size": 1.4, "mean_absolute_difference_in_changes_between_members_as_percent_of_their_mean_size": 4.7}, "r²SCAN-D4 against ωB97M-V": {"on_each_member's_sign": {"agree": 2, "disagree": 0}, "on_each_pair's_order": {"agree": 1, "disagree": 0}, "mean_difference": -13.0, "mean_absolute_difference_as_percent_of_the_mean_size": 10.4, "mean_absolute_difference_in_changes_between_members_as_percent_of_their_mean_size": 7.6}, "LC-ωPBE-D3(BJ) against ωB97M-V": {"on_each_member's_sign": {"agree": 2, "disagree": 0}, "on_each_pair's_order": {"agree": 1, "disagree": 0}, "mean_difference": 17.5, "mean_absolute_difference_as_percent_of_the_mean_size": 14.1, "mean_absolute_difference_in_changes_between_members_as_percent_of_their_mean_size": 8.4}, "ωB97M-V in C-PCM against ωB97M-V": {"on_each_member's_sign": {"agree": 2, "disagree": 0}, "on_each_pair's_order": {"agree": 1, "disagree": 0}, "mean_difference": -6.6, "mean_absolute_difference_as_percent_of_the_mean_size": 5.3, "mean_absolute_difference_in_changes_between_members_as_percent_of_their_mean_size": 4.1}}}]}